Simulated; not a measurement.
{"film": "amorphous In–Ga–Zn oxide (In:Ga:Zn = 1:2:1)", "defect": "an added H₂ molecule", "series": "H₂ molecules in amorphous In–Ga–Zn oxide (In:Ga:Zn = 1:2:1), from site to site", "method": "Plane-wave PAW DFT in our DFT code, at the one k-point (¼, ¼, ¼) and at the film's own fixed lattice. r²SCAN found the structures, with the middle of a smooth cutoff at 330 eV in the searches and then at 540 eV. HSE06, DD-PBE0 and HISS are single points at those structures, at 510 eV. DD-PBE0 has 1/ε∞ = 0.287 of exact exchange, by the film's calculated ε∞, and HISS is a double range-separated hybrid. An even number of electrons was relaxed without spin, and then tested for a lower magnetic state in r²SCAN, but in the hybrids only at saddles with a narrow gap. \"HSE06, relaxed\" is no single point, but has each structure converged again in HSE06. At each charge DFT relaxed starting structures about the site, and for a full shell that stayed there a learned potential proposed more. The lowest form at the site was taken, which needn't be the lowest in the cell. Where hops were searched, it then settled, step by step, into any lower minimum that it reaches with its electrons kept, either over less than 0.2 eV or, if that minimum is no hop away, by a way no higher than its lowest hop. Values are for the settled form unless they say otherwise. Only intact H₂ was searched, and a split pair may lie lower. Its turning is treated as a harmonic vibration, which is crude in a wide void. A hop moves an O or H by over 1.5 Å to another site, or changes what an H is bonded to. It keeps any trapped electrons at every minimum and saddle on its way, and in r²SCAN has a barrier back of at least 0.15 eV. Its barrier is r²SCAN's highest saddle over the start, with no zero-point energy or correction for images. Where it has several, those within 0.1 eV of that one were tested too, and some lower ones, as where its prefactor is large. Its rate adds the waiting time over any of them that lengthens the wait by a quarter or more in some method. An untested one may still be the slowest. A rate is along that one way, and counts no time in any minimum but the start. A hop's end may fall further. A single hop may be undone, so these aren't the activation energies of diffusion. Climbing-image nudged elastic bands (NEBs) ran towards the likeliest neighbouring minima. A saddle was sought at each hump, and any that converged was relaxed down both sides, until saddles, or NEBs with no hump, joined the two ends, or a few rounds had run. The lowest hops found are given, with each sort of end in turn. Rates are from harmonic transition-state theory with quantum modes and no thermal expansion, times Skodje and Truhlar's tunnelling factor for a parabolic barrier. A prefactor is one saddle's rate divided by exp(−barrier/kT), so it includes the zero-point energy, which the barrier leaves out. Every method's rate has r²SCAN's prefactor, in which any other mode within 15 cm⁻¹ of zero counts as 15. The modes are the whole cell's, at the lower cutoff. Structures and charges are r²SCAN's. In, Ga and Zn count as bonded to O within 2.65, 2.35 and 2.5 Å, and to H within 2.45, 2.2 and 2.25. A bond to O is broken or made if it passes that by 0.15 Å on both sides. Coordinates are in Å from the O, the vacant site, the H or the middle of two H.", "film's_making": "The film is modelled by 8 cubic, periodic and stoichiometric cells of 171 atoms, with no surface and no hydrogen of their own. A learned potential cooled each from a melt, at 10 K/ps from 1,900 to 700 K, at no pressure. r²SCAN relaxed the cells to zero pressure, though a cube keeps a shear stress of about 1 GPa, and aged them: it put a vacancy (neutral, and +2) or a proton at each O, or a hydride beside each metal atom, relaxed, undid that and relaxed again, and kept any form that was over 0.04 eV lower with no O–O or metal–metal bond. A wider search can still find lower ones. A sputtered or ALD film isn't made so, and its structure may differ.", "known_errors": "At 34 sites r²SCAN's search was repeated with twice the effort and another seed. Of their 50 lowest barriers, 37 stayed within 0.05 eV. The rest moved by a median of 24%, and three several-fold, mostly as the defect began in another form. At the full cutoff and with opposite finite differences, 12 hops' r²SCAN prefactors moved by 0.08 of a decade (root mean square; 20%), but the harmonic approximation itself wasn't tested. Converged again in cells eight times as large, in r²SCAN at the lower cutoff, 61 barriers moved by 0.10 eV (root mean square; 12% of their mean), and most where the defect rearranges the film widely. Nine more had saddles whose filled level lay over r²SCAN's conduction edge or within 0.3 eV of it, and at least four of those ionised. Even with their electrons kept at the defect, the nine fell by 25% on average (17% in HSE06 at those structures), and two by over 75%. At the same structures, 31 r²SCAN barriers differed in VASP by 0.05 eV (root mean square; 6%). Against the RPA at the same structures, 36 barriers of defects with H were on average 12% lower in r²SCAN, and 7 to 8% in HSE06 and DD-PBE0, while HISS's scattered by 12%. For 24 of bare vacancies, the root mean square difference was 5% in HSE06 and DD-PBE0, 10% in r²SCAN and 14% in HISS.", "lab_check": "We found no measured barrier or rate that is known to be this defect's, so these values are unchecked. Models of films' anneals and transistors' drift that were built on like calculations have missed their tests against measurements.", "cell": {"atoms": "In18 Ga36 Zn18 O99", "side_Å": 12.81, "film's_density_g/cm³": 5.66}, "site": "cell 7, site 85, an O that was chosen beside its cell's widest void", "charges": [{"charge": "0", "start": {"hydrogen_is": "H₂", "hydrogen": [{"nearest_O_Å": 2.212, "other_H_Å": 0.752, "Bader_charge_e": -0.01}, {"nearest_O_Å": 2.334, "other_H_Å": 0.752, "Bader_charge_e": 0.0}]}, "search": "66 relaxations at neighbouring places, 27 NEBs and 34 saddles", "hops": [{"hop": "from H₂ to one H on metal and a hydroxyl", "saddles_on_the_way": 1, "H_moves_Å": [1.33, 1.17], "film's_change": {"furthest_move": "O by 0.49 Å", "bonds_broken": "2 Ga–O"}, "saddle": {"its_unstable_mode_moves_most": "H", "hydrogen": [{"nearest_O_Å": 1.385, "next_O_Å": 2.35, "between_those_O_Å": 2.88, "nearest_O's_metals": "Ga at 1.84 Å (4 O), Zn at 1.95 Å (4 O), In at 2.25 Å (6 O)", "other_H_Å": 0.895, "Bader_charge_e": 0.35}, {"nearest_O_Å": 2.275, "its_metals": "Ga at 1.84 Å (4 O)", "other_H_Å": 0.895, "Bader_charge_e": -0.36}], "atoms_within_3.5_Å_of_the_moving_H_xyz": "H 0.00 0.00 0.00; H 0.09 0.85 -0.28; O 0.00 -1.34 0.33; O -0.18 0.85 2.19; Ga 1.64 -1.63 -0.46; Ga 0.65 2.19 0.85; Zn 0.33 -1.15 2.24; O -2.53 -0.40 0.25; O -0.38 -1.22 -2.34; Zn -2.03 1.06 1.42; In -1.73 -2.05 -0.92; O 2.71 -1.10 0.92; O 2.50 -0.88 -1.89; O 0.12 3.20 -0.70; O 2.46 2.10 0.55; Ga -0.83 0.34 -3.24; O -1.98 1.52 -2.36", "imaginary_wavenumber_cm⁻¹": 576}, "end": {"hydrogen_is": "one H on metal and a hydroxyl", "hydrogen": [{"nearest_O_Å": 0.975, "next_O_Å": 2.06, "between_those_O_Å": 2.62, "nearest_O's_metals": "Ga at 1.88 Å (4 O), Zn at 2.05 Å (4 O), In at 2.42 Å (6 O)", "other_H_Å": 1.703, "Bader_charge_e": 0.59}, {"nearest_O_Å": 2.444, "its_metals": "Ga at 1.58 Å (3 O), Zn at 2.19 Å (4 O)", "other_H_Å": 1.703, "Bader_charge_e": -0.44}]}, "end_over_the_start_eV": {"r²SCAN": -0.31, "HSE06": -0.49, "DD-PBE0": -0.54, "HISS": -0.64, "HSE06, relaxed": -0.5}, "barrier_eV": {"r²SCAN": 0.31, "HSE06": 0.31, "DD-PBE0": 0.33, "HISS": 0.39, "HSE06, relaxed": 0.32}, "barrier's_range_across_methods": {"eV": 0.08, "percent_of_their_mean": 25}, "zero-point_change_eV": -0.03, "rates": {"100 °C": {"prefactor_THz": 6.0, "log10_of_the_rate_per_second": {"r²SCAN": 8.6, "HSE06": 8.5, "DD-PBE0": 8.4, "HISS": 7.5, "HSE06, relaxed": 8.5}, "range_in_decades": 1.1, "H's_rate_over_D's": 2.0}, "250 °C": {"prefactor_THz": 3.7, "log10_of_the_rate_per_second": {"r²SCAN": 9.6, "HSE06": 9.6, "DD-PBE0": 9.4, "HISS": 8.8, "HSE06, relaxed": 9.5}, "range_in_decades": 0.8, "H's_rate_over_D's": 1.9}, "400 °C": {"prefactor_THz": 2.7, "log10_of_the_rate_per_second": {"r²SCAN": 10.1, "HSE06": 10.1, "DD-PBE0": 10.0, "HISS": 9.5, "HSE06, relaxed": 10.1}, "range_in_decades": 0.6, "H's_rate_over_D's": 1.8}}}, {"hop": "H₂ moves to another place", "saddles_on_the_way": 1, "H_moves_Å": [3.07, 2.98], "film's_change": {"furthest_move": "Zn by 0.56 Å", "move_over_0.5_Å": "1 Zn", "bonds_broken": "1 Zn–O", "bonds_made": "1 Zn–O"}, "saddle": {"its_unstable_mode_moves_most": "H", "hydrogen": [{"nearest_O_Å": 2.047, "other_H_Å": 0.743, "Bader_charge_e": 0.03}, {"nearest_O_Å": 2.137, "other_H_Å": 0.743, "Bader_charge_e": -0.05}], "atoms_within_3.5_Å_of_the_moving_H_xyz": "H 0.00 0.00 0.00; H -0.56 0.11 -0.48; O 0.48 1.07 1.79; Zn 1.68 -0.45 1.73; O 0.42 -2.20 -1.08; Ga -1.31 1.26 1.94; O -1.23 0.06 -2.41; O -1.87 1.96 0.28; Ga -0.42 -2.74 0.48; Ga 0.05 -1.23 -2.62; O 0.72 -2.16 1.79; O 3.07 -1.12 0.50", "imaginary_wavenumber_cm⁻¹": 313}, "end": {"hydrogen_is": "H₂", "hydrogen": [{"nearest_O_Å": 2.281, "other_H_Å": 0.75, "Bader_charge_e": 0.04}, {"nearest_O_Å": 2.299, "its_metals": "Zn at 2.20 Å (4 O)", "other_H_Å": 0.75, "Bader_charge_e": -0.04}]}, "end_over_the_start_eV": {"r²SCAN": 0.03, "HSE06": 0.03, "DD-PBE0": 0.02, "HISS": 0.0, "HSE06, relaxed": 0.03}, "barrier_eV": {"r²SCAN": 0.41, "HSE06": 0.4, "DD-PBE0": 0.39, "HISS": 0.37, "HSE06, relaxed": 0.39}, "barrier's_range_across_methods": {"eV": 0.05, "percent_of_their_mean": 12}, "zero-point_change_eV": -0.02, "rates": {"100 °C": {"prefactor_THz": 11.0, "log10_of_the_rate_per_second": {"r²SCAN": 7.5, "HSE06": 7.7, "DD-PBE0": 7.8, "HISS": 8.1, "HSE06, relaxed": 7.7}, "range_in_decades": 0.6, "H's_rate_over_D's": 1.5}, "250 °C": {"prefactor_THz": 11.0, "log10_of_the_rate_per_second": {"r²SCAN": 9.1, "HSE06": 9.2, "DD-PBE0": 9.3, "HISS": 9.5, "HSE06, relaxed": 9.2}, "range_in_decades": 0.5, "H's_rate_over_D's": 1.4}, "400 °C": {"prefactor_THz": 11.0, "log10_of_the_rate_per_second": {"r²SCAN": 10.0, "HSE06": 10.1, "DD-PBE0": 10.1, "HISS": 10.3, "HSE06, relaxed": 10.1}, "range_in_decades": 0.4, "H's_rate_over_D's": 1.4}}}, {"hop": "from H₂ to one H on metal and a hydroxyl", "saddles_on_the_way": 2, "H_moves_Å": [2.68, 1.26], "film's_change": {"furthest_move": "O by 0.62 Å", "move_over_0.5_Å": "6 O and 1 Ga", "bonds_broken": "1 In–O and 4 Ga–O", "bonds_made": "1 Ga–O and 2 Zn–O"}, "saddle": {"its_unstable_mode_moves_most": "H", "hydrogen": [{"nearest_O_Å": 1.387, "next_O_Å": 2.53, "between_those_O_Å": 2.8, "nearest_O's_metals": "Ga at 1.83 Å (4 O), Zn at 1.97 Å (4 O), Zn at 2.00 Å (4 O)", "its_metals": "Ga at 2.12 Å (4 O)", "other_H_Å": 0.876, "Bader_charge_e": 0.33}, {"nearest_O_Å": 2.245, "its_metals": "Ga at 1.83 Å (4 O)", "other_H_Å": 0.876, "Bader_charge_e": -0.34}], "atoms_within_3.5_Å_of_the_moving_H_xyz": "H 0.00 0.00 0.00; H 0.19 0.16 -0.84; O -0.60 -0.39 1.19; Ga 0.75 1.89 -0.63; Zn -2.26 0.09 0.24; O 0.02 2.33 0.99; Zn -0.10 -2.33 1.13; O -0.32 -2.62 -0.74; O 2.44 1.18 -0.91; Ga -0.47 0.25 2.89; O -0.13 2.28 -2.19; O -2.79 -1.36 -0.94; Ga 1.19 -2.55 -1.73; O -2.69 1.97 0.02; Zn 3.28 -0.50 -0.68", "imaginary_wavenumber_cm⁻¹": 511}, "end": {"hydrogen_is": "one H on metal and a hydroxyl", "hydrogen": [{"nearest_O_Å": 0.965, "next_O_Å": 2.48, "between_those_O_Å": 2.91, "nearest_O's_metals": "Ga at 1.87 Å (4 O), Zn at 2.08 Å (4 O), Zn at 2.22 Å (4 O)", "other_H_Å": 2.185, "Bader_charge_e": 0.56}, {"nearest_O_Å": 2.47, "its_metals": "Ga at 1.60 Å (3 O), Zn at 1.87 Å (4 O)", "other_H_Å": 2.185, "Bader_charge_e": -0.44}]}, "end_over_the_start_eV": {"r²SCAN": -0.16, "HSE06": -0.3, "DD-PBE0": -0.33, "HISS": -0.36, "HSE06, relaxed": -0.31}, "barrier_eV": {"r²SCAN": 0.67, "HSE06": 0.6, "DD-PBE0": 0.57, "HISS": 0.53, "HSE06, relaxed": 0.59}, "barrier's_range_across_methods": {"eV": 0.14, "percent_of_their_mean": 23}, "zero-point_change_eV": 0.01, "rates": {"100 °C": {"prefactor_THz": 15.0, "log10_of_the_rate_per_second": {"r²SCAN": 4.2, "HSE06": 5.1, "DD-PBE0": 5.5, "HISS": 6.0, "HSE06, relaxed": 5.2}, "range_in_decades": 1.9, "H's_rate_over_D's": 1.9}, "250 °C": {"prefactor_THz": 13.0, "log10_of_the_rate_per_second": {"r²SCAN": 6.7, "HSE06": 7.4, "DD-PBE0": 7.6, "HISS": 8.0, "HSE06, relaxed": 7.4}, "range_in_decades": 1.3, "H's_rate_over_D's": 1.8}, "400 °C": {"prefactor_THz": 11.0, "log10_of_the_rate_per_second": {"r²SCAN": 8.0, "HSE06": 8.6, "DD-PBE0": 8.8, "HISS": 9.1, "HSE06, relaxed": 8.6}, "range_in_decades": 1.0, "H's_rate_over_D's": 1.7}}}]}], "note_on_the_runs": "A run of rough relaxations has up to four, with the time of all and the steps of the longest.", "run_times": ["rough r²SCAN relaxations of a search, in our DFT code, 18 runs (173 atoms): 117 to 682 s each on 8 vCPUs (AMD EPYC).", "rough r²SCAN bands, with their saddles and descents, in our DFT code, 27 runs (173 atoms): 109 to 1,690 s each on 8 vCPUs (AMD EPYC, Intel Xeon).", "r²SCAN saddle search and single point, in our DFT code, 3 runs (173 atoms): 240 to 355 s each on 8 vCPUs (AMD EPYC, Intel Xeon).", "single points in HSE06, DD-PBE0, HISS, with the search for lower states, in our DFT code, 6 runs (173 atoms): 39 to 56 s each on one H200.", "HSE06 saddle search and single point, in our DFT code, 3 runs (173 atoms): 27 to 29 s each on one H200.", "r²SCAN relaxation and single point, in our DFT code, 3 runs (173 atoms): 219 to 302 s each on 8 vCPUs (AMD EPYC, Intel Xeon).", "HSE06 relaxation and single point, in our DFT code, 3 runs (173 atoms): 26 to 37 s each on one H200.", "the whole cell's rough r²SCAN force constants, by finite differences, in our DFT code, 4 runs (173 atoms): 165 to 196 s each on one H200."]}